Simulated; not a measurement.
{"material": "ZrO2 with Si on 12.5% of the cation sites, as a (111) film at -2% biaxial strain", "wanted": "its permittivity, stiffness and piezoelectric constants", "method": "Plane-wave PAW r²SCAN+rVV10 relaxations, in a cell of 96 sites, from starts that the learned potential PET-MAD proposed.", "no_result": "No stress-free polar phase was found for this composition, so there was no plane from which to strain a film.", "run_times": ["one phase's search with PET-MAD, and its r²SCAN+rVV10 relaxations, 3 runs (96 atoms): 681 to 745 s each on 4 vCPUs (AMD EPYC).", "one phase's search with PET-MAD, and its r²SCAN+rVV10 relaxations, 3 runs (96 atoms): 325 to 881 s each on 8 vCPUs (AMD EPYC)."]}